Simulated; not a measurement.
{"material": "R3m MoS₂(0001) on Cmce P(010)", "family": "junctions of semiconductors and insulators", "design": {"substrate": "P", "film": "MoS2 R3m", "fit": 1}, "method": "One abrupt interface between two stoichiometric slabs in vacuum, at 0 K, with the film strained to the substrate. Indices are on the axes of each space group's standard setting. Each crystal was relaxed beforehand in r²SCAN+rVV10 in VASP. The learned potential PET-MAD ranked its faces and endings, and with D3 chose the arrangement, and but for magnetic metals and some other magnets set the film's thinning and inner displacements and each slab's far face, which DFT holds as they are. r²SCAN+rVV10 in our DFT code (PAW, 480 eV, dipole correction) relaxed up to 6 Å on each side of the interface, and the same atoms of each slab alone, for up to three pairs of endings. The values are those of the pair with the highest work of separation less the cost of its two cuts, which is the potential's less what the bare slabs gain in DFT. Band edges are those of the unstrained bulk crystals in HSE06, plus any spin–orbit shift from r²SCAN in VASP, lined up by the atoms' potentials in each slab's middle, and followed to the interface along any field there.", "check_against_measurements": {"summary": "The valence offsets were compared with published measurements on 103 pairs, whatever face was measured, and the conduction offsets on 40, many of them derived from measured gaps. They were 0.91 and 0.93 eV off (root mean square). Half of the valence offsets were within 0.38 eV, but 19 missed by over 1 eV, and the worst by 3.9 eV. Sorted afterwards, those with a face that is said to be made neutral by a partly filled plane, or with a warning of a field, did no better than predicting no change, and those with a gap of over 6 eV were about 1.2 eV off. The work and the dipole are unchecked. About a fifth of the library was added after this comparison: most of its magnets, ordered alloys and semimetals, every crystal of over 24 atoms, and those with Pr, Nd or a noble gas.", "properties": {"valence offset": {"bar": "missed, with a mean error in a change of 0.92 eV, against a bar of 0.35 and 1.76 for predicting no change", "least_change_taken_as_resolved": "0.95 eV"}, "conduction offset": {"bar": "missed, with a mean error in a change of 0.70 eV, against a bar of 0.35 and 1.42 for predicting no change", "least_change_taken_as_resolved": "0.95 eV"}}}, "known_limit": "Our DFT code often warns that a k-mesh, which is shifted off Γ, lacks the crystal's symmetry. For 107 bulk crystals with that warning, the HSE06 gaps were within 0.1 eV of VASP's. Its effect on the slabs is untested.", "warnings": ["Nothing tests how far the two crystals would react in time, or whether this interface could be grown. Other faces, endings or oxygen contents can give very different values."], "caution": "Some of these results are doubtful; see the notes after them.", "substrate": {"formula": "P", "space_group": "Cmce", "lattice_lengths_A": [3.287, 10.659, 4.484], "face": "(010)", "cells_in_the_ending": 1, "outer_planes_before_relaxing": "P₂, P₂ at 2.1 Å", "hse06_gap_eV": 0.39, "r2scan_rvv10_gap_without_spin_orbit_coupling_eV": 0.01, "spin_orbit_coupling_included": false, "bare_ionisation_energy_eV": 4.66, "bare_electron_affinity_eV": 4.26}, "film": {"formula": "MoS2", "space_group": "R3m", "lattice_lengths_A": [3.178, 3.178, 18.608], "face": "(0001)", "cells_in_the_ending": 1, "outer_planes_before_relaxing": "S, Mo at 1.6 Å", "on_the_relaxed_bare_face": "each element's outermost atom lies at a depth of 0.0 Å for S and 1.6 Å for Mo", "note": "The lattice lengths are the unstrained crystal's, and the bare levels the strained film's.", "hse06_gap_eV": 1.41, "r2scan_rvv10_gap_without_spin_orbit_coupling_eV": 1.02, "spin_orbit_coupling_included": true, "bare_ionisation_energy_eV": 5.76, "bare_electron_affinity_eV": 4.35}, "fit": "10 cells of MoS₂(0001) on 6 of P(010), with [10-10] along [10-1], in 88.4 Å² and 240 atoms; the film is strained by +2.3% and −1.2% in the plane and +0.2% along its normal", "values": {"valence_offset_eV": -0.98, "conduction_offset_eV": 0.03, "work_of_separation_J_per_m2": 0.35, "shortest_distance_across_A": 3.39, "interface_dipole_eV": 0.12, "alignment": "between types I and II, as the two conduction edges are nearly level"}, "standard_errors": {"valence_offset_eV": 0.2, "conduction_offset_eV": 0.2, "interface_dipole_eV": 0.2}, "definitions": {"valence_offset_eV": "The film's valence edge less the substrate's.", "conduction_offset_eV": "The film's conduction edge less the substrate's.", "work_of_separation_J_per_m2": "The energy to part the interface into two relaxed slabs, with the film still strained.", "shortest_distance_across_A": "The shortest distance between an atom of the substrate and one of the film.", "interface_dipole_eV": "How far joining raises the film's levels against the substrate's, from where a common vacuum level puts them.", "standard_errors": "Rough allowances for tied endings, a field in a slab, charge in r²SCAN's bands or a semimetal's gap on the k-mesh. They aren't statistical, and leave out the method's own error."}, "search": ["the learned potential PET-MAD, with D3's dispersion, relaxed 32 placings, and has a work of separation of 0.35 J/m² for this one", "P ends, before relaxing and in one cell of its face, in P₂, P₂ at 2.1 Å", "MoS₂ ends, before relaxing and in one cell of its face, in S, Mo at 1.6 Å"], "other_endings": [], "bonding": "shortest distance across 3.39 Å (S–P, the film's atom first); contacts within 1.17 times their covalent radii and 0.7 Å of both atoms' shortest: none", "structure": {"cell_A": [[3.287, 4.484, 0.0], [-13.149, 8.967, 0.0], [0.0, 0.0, 61.44]], "symbols": "P P P P P P P P P P P P P P P P P P P P P P P P P P P P P P P P P P P P P P P P P P P P P P P P P P P P P P P P P P P P P P P P P P P P P P P P P P P P P P P P P P P P P P P P P P P P P P P P P P P P P P P P P P P P P P P P P P P P P P P P S Mo S S Mo S S Mo S S Mo S S Mo S S Mo S S Mo S S Mo S S Mo S S Mo S S Mo S S Mo S S Mo S S Mo S S Mo S S Mo S S Mo S S Mo S S Mo S S Mo S S Mo S S Mo S S Mo S S Mo S S Mo S S Mo S S Mo S S Mo S S Mo S S Mo S S Mo S S Mo S S Mo S S Mo S S Mo S S Mo S S Mo S S Mo S S Mo S S Mo S", "substrate_atoms": 120, "positions_from_the_learned_potential_A": [[-8.23, 10.86, 6.58], [-9.87, 9.4, 6.57], [-8.23, 11.64, 8.67], [-9.87, 13.1, 8.66], [-9.86, 10.82, 11.88], [-8.22, 9.35, 11.88], [-9.86, 11.6, 13.99], [-11.5, 8.58, 13.99], [-8.22, 10.82, 17.21], [-9.86, 9.35, 17.21], [-8.22, 11.6, 19.32], [-9.86, 13.06, 19.32], [-9.86, 10.82, 22.54], [-8.22, 9.35, 22.54], [-9.86, 11.6, 24.65], [-11.5, 8.58, 24.65], [-8.21, 10.72, 27.83], [-9.86, 9.27, 27.85], [-8.21, 11.49, 29.92], [-9.84, 12.97, 29.95], [-4.94, 6.38, 6.58], [-6.58, 4.92, 6.57], [-4.94, 7.16, 8.67], [-6.58, 8.62, 8.66], [-6.57, 6.34, 11.88], [-4.93, 4.87, 11.88], [-6.57, 7.11, 13.99], [-4.93, 8.58, 13.99], [-4.93, 6.34, 17.21], [-6.57, 4.87, 17.21], [-4.93, 7.11, 19.32], [-6.57, 8.58, 19.32], [-6.57, 6.34, 22.54], [-4.93, 4.87, 22.54], [-6.57, 7.11, 24.65], [-4.93, 8.58, 24.65], [-4.91, 6.26, 27.85], [-6.56, 4.81, 27.83], [-4.91, 7.04, 29.95], [-6.56, 8.5, 29.96], [-8.23, 6.38, 6.58], [-6.58, 9.4, 6.57], [-8.23, 7.16, 8.67], [-9.87, 8.62, 8.66], [-6.57, 10.82, 11.88], [-4.93, 9.35, 11.88], [-9.86, 7.11, 13.99], [-8.22, 8.58, 13.99], [-8.22, 6.34, 17.21], [-6.57, 9.35, 17.21], [-8.22, 7.11, 19.32], [-9.86, 8.58, 19.32], [-6.57, 10.82, 22.54], [-4.93, 9.35, 22.54], [-9.86, 7.11, 24.65], [-8.22, 8.58, 24.65], [-8.21, 6.26, 27.86], [-6.56, 9.27, 27.86], [-8.21, 7.03, 29.96], [-9.86, 8.49, 29.94], [-1.65, 6.38, 6.58], [-3.3, 4.92, 6.57], [-1.65, 7.16, 8.67], [-3.3, 8.62, 8.66], [-3.29, 6.34, 11.88], [-1.64, 4.87, 11.88], [-3.29, 7.11, 13.99], [-4.93, 4.1, 13.99], [-1.64, 6.34, 17.21], [-3.29, 4.87, 17.21], [-1.64, 7.11, 19.32], [-3.29, 8.58, 19.32], [-3.29, 6.34, 22.54], [-1.64, 4.87, 22.54], [-3.29, 7.11, 24.65], [-4.93, 4.1, 24.65], [-1.63, 6.26, 27.85], [-3.28, 4.79, 27.85], [-1.64, 7.04, 29.95], [-3.27, 8.52, 29.92], [-11.51, 10.86, 6.58], [-0.01, 0.44, 6.57], [1.64, 2.67, 8.67], [-0.01, 4.14, 8.66], [-0.0, 1.85, 11.88], [-11.5, 9.35, 11.88], [0.0, 2.63, 13.99], [1.64, 4.1, 13.99], [-11.5, 10.82, 17.21], [-0.0, 0.39, 17.21], [1.64, 2.63, 19.32], [0.0, 4.1, 19.32], [-0.0, 1.85, 22.54], [-11.5, 9.35, 22.54], [0.0, 2.63, 24.65], [1.64, 4.1, 24.65], [-11.49, 10.74, 27.86], [0.01, 0.31, 27.86], [1.65, 2.55, 29.95], [0.01, 4.02, 29.95], [-1.65, 1.89, 6.58], [-0.01, 4.92, 6.57], [-1.65, 2.67, 8.67], [-3.3, 4.14, 8.66], [-0.0, 6.34, 11.88], [1.64, 4.87, 11.88], [-3.29, 2.63, 13.99], [-1.64, 4.1, 13.99], [-1.64, 1.85, 17.21], [-0.0, 4.87, 17.21], [-1.64, 2.63, 19.32], [-3.29, 4.1, 19.32], [-0.0, 6.34, 22.54], [1.64, 4.87, 22.54], [-3.29, 2.63, 24.65], [-1.64, 4.1, 24.65], [-1.63, 1.77, 27.86], [0.01, 4.79, 27.86], [-1.63, 2.54, 29.95], [-3.27, 4.01, 29.94], [-0.86, 3.27, 54.87], [0.25, 4.76, 53.32], [-0.86, 3.27, 51.77], [-0.07, 1.59, 48.74], [1.03, 3.08, 47.19], [-0.07, 1.59, 45.64], [1.03, 3.08, 42.53], [-0.83, 3.22, 40.98], [1.03, 3.08, 39.43], [-0.82, 3.2, 36.4], [0.28, 4.69, 34.86], [-0.82, 3.2, 33.31], [-3.49, 5.06, 54.87], [-2.38, 6.55, 53.32], [-3.49, 5.06, 51.77], [-2.7, 3.38, 48.74], [-1.6, 4.87, 47.19], [-2.7, 3.38, 45.64], [-1.6, 4.88, 42.53], [-3.46, 5.02, 40.98], [-1.6, 4.88, 39.43], [-3.45, 5.0, 36.41], [-2.35, 6.48, 34.86], [-3.45, 5.0, 33.31], [-0.53, 6.41, 54.87], [-2.71, 3.41, 53.32], [-0.53, 6.41, 51.77], [0.26, 4.73, 48.74], [-1.92, 1.73, 47.19], [0.26, 4.73, 45.64], [-1.93, 1.74, 42.53], [-0.5, 6.36, 40.98], [-1.93, 1.74, 39.43], [-0.49, 6.34, 36.41], [-2.68, 3.34, 34.85], [-0.49, 6.34, 33.3], [-6.11, 6.86, 54.87], [-5.01, 8.34, 53.32], [-6.12, 6.86, 51.77], [-5.33, 5.17, 48.74], [-4.22, 6.66, 47.19], [-5.33, 5.18, 45.64], [-4.23, 6.67, 42.53], [-6.09, 6.81, 40.98], [-4.23, 6.67, 39.43], [-6.08, 6.79, 36.41], [-4.98, 8.28, 34.85], [-6.09, 6.79, 33.3], [-3.16, 8.2, 54.87], [-5.34, 5.2, 53.32], [-3.16, 8.2, 51.77], [-2.37, 6.52, 48.74], [-4.55, 3.52, 47.19], [-2.37, 6.52, 45.64], [-4.56, 3.53, 42.53], [-3.13, 8.16, 40.98], [-4.56, 3.53, 39.43], [-3.12, 8.14, 36.4], [-5.31, 5.14, 34.85], [-3.12, 8.13, 33.31], [-8.74, 8.65, 54.87], [-7.64, 10.14, 53.32], [-8.75, 8.65, 51.77], [-7.96, 6.97, 48.74], [-6.85, 8.46, 47.19], [-7.96, 6.97, 45.64], [-6.86, 8.46, 42.53], [-8.72, 8.6, 40.98], [-6.86, 8.46, 39.43], [-8.71, 8.58, 36.41], [-7.61, 10.07, 34.86], [-8.71, 8.59, 33.31], [-5.79, 10.0, 54.87], [-7.97, 7.0, 53.32], [-5.79, 10.0, 51.77], [-5.0, 8.31, 48.74], [-7.18, 5.32, 47.19], [-5.0, 8.31, 45.64], [-7.19, 5.32, 42.53], [-5.76, 9.95, 40.98], [-7.19, 5.32, 39.43], [-5.75, 9.93, 36.41], [-7.94, 6.93, 34.86], [-5.75, 9.93, 33.3], [-11.37, 10.44, 54.87], [-10.27, 11.93, 53.32], [-11.38, 10.44, 51.77], [-10.59, 8.76, 48.74], [-9.48, 10.25, 47.19], [-10.59, 8.76, 45.64], [-9.49, 10.26, 42.53], [-11.35, 10.4, 40.98], [-9.49, 10.26, 39.43], [-11.34, 10.38, 36.41], [-10.24, 11.86, 34.85], [-11.34, 10.37, 33.31], [-8.42, 11.79, 54.87], [-10.6, 8.79, 53.32], [-8.42, 11.79, 51.77], [-7.63, 10.11, 48.74], [-9.81, 7.11, 47.19], [-7.63, 10.11, 45.64], [-9.82, 7.12, 42.53], [-8.39, 11.74, 40.98], [-9.82, 7.12, 39.43], [-8.38, 11.72, 36.41], [-10.57, 8.73, 34.86], [-8.38, 11.73, 33.31], [2.1, 4.62, 54.87], [-0.08, 1.62, 53.32], [2.1, 4.62, 51.77], [-10.26, 11.9, 48.74], [-12.44, 8.9, 47.19], [-10.26, 11.9, 45.64], [-12.45, 8.91, 42.53], [2.13, 4.57, 40.98], [-12.45, 8.91, 39.43], [2.14, 4.55, 36.41], [-0.05, 1.55, 34.85], [2.13, 4.55, 33.3]], "relaxed_positions_A": [[-8.23, 10.86, 6.58], [-9.87, 9.4, 6.57], [-8.23, 11.64, 8.67], [-9.87, 13.1, 8.66], [-9.86, 10.82, 11.88], [-8.22, 9.35, 11.88], [-9.86, 11.6, 13.99], [-11.5, 8.58, 13.99], [-8.22, 10.82, 17.21], [-9.86, 9.35, 17.21], [-8.22, 11.6, 19.32], [-9.86, 13.06, 19.32], [-9.86, 10.82, 22.54], [-8.22, 9.35, 22.54], [-9.86, 11.6, 24.65], [-11.5, 8.58, 24.65], [-8.21, 10.73, 27.83], [-9.86, 9.26, 27.86], [-8.21, 11.49, 29.94], [-9.84, 12.97, 29.97], [-4.94, 6.38, 6.58], [-6.58, 4.92, 6.57], [-4.94, 7.16, 8.67], [-6.58, 8.62, 8.66], [-6.57, 6.34, 11.88], [-4.93, 4.87, 11.88], [-6.57, 7.11, 13.99], [-4.93, 8.58, 13.99], [-4.93, 6.34, 17.21], [-6.57, 4.87, 17.21], [-4.93, 7.11, 19.32], [-6.57, 8.58, 19.32], [-6.57, 6.34, 22.54], [-4.93, 4.87, 22.54], [-6.57, 7.11, 24.65], [-4.93, 8.58, 24.65], [-4.91, 6.28, 27.85], [-6.56, 4.81, 27.84], [-4.91, 7.05, 29.97], [-6.57, 8.51, 29.99], [-8.23, 6.38, 6.58], [-6.58, 9.4, 6.57], [-8.23, 7.16, 8.67], [-9.87, 8.62, 8.66], [-6.57, 10.82, 11.88], [-4.93, 9.35, 11.88], [-9.86, 7.11, 13.99], [-8.22, 8.58, 13.99], [-8.22, 6.34, 17.21], [-6.57, 9.35, 17.21], [-8.22, 7.11, 19.32], [-9.86, 8.58, 19.32], [-6.57, 10.82, 22.54], [-4.93, 9.35, 22.54], [-9.86, 7.11, 24.65], [-8.22, 8.58, 24.65], [-8.22, 6.27, 27.86], [-6.56, 9.26, 27.86], [-8.21, 7.03, 29.99], [-9.87, 8.49, 29.97], [-1.65, 6.38, 6.58], [-3.3, 4.92, 6.57], [-1.65, 7.16, 8.67], [-3.3, 8.62, 8.66], [-3.29, 6.34, 11.88], [-1.64, 4.87, 11.88], [-3.29, 7.11, 13.99], [-4.93, 4.1, 13.99], [-1.64, 6.34, 17.21], [-3.29, 4.87, 17.21], [-1.64, 7.11, 19.32], [-3.29, 8.58, 19.32], [-3.29, 6.34, 22.54], [-1.64, 4.87, 22.54], [-3.29, 7.11, 24.65], [-4.93, 4.1, 24.65], [-1.64, 6.26, 27.86], [-3.28, 4.79, 27.85], [-1.65, 7.04, 29.97], [-3.27, 8.53, 29.95], [-11.51, 10.86, 6.58], [-0.01, 0.44, 6.57], [1.64, 2.67, 8.67], [-0.01, 4.14, 8.66], [0.0, 1.85, 11.88], [-11.5, 9.35, 11.88], [0.0, 2.63, 13.99], [1.64, 4.1, 13.99], [-11.5, 10.82, 17.21], [0.0, 0.39, 17.21], [1.64, 2.63, 19.32], [0.0, 4.1, 19.32], [0.0, 1.85, 22.54], [-11.5, 9.35, 22.54], [0.0, 2.63, 24.65], [1.64, 4.1, 24.65], [-11.49, 10.74, 27.85], [0.01, 0.3, 27.86], [1.65, 2.55, 29.97], [0.01, 4.02, 29.98], [-1.65, 1.89, 6.58], [-0.01, 4.92, 6.57], [-1.65, 2.67, 8.67], [-3.3, 4.14, 8.66], [0.0, 6.34, 11.88], [1.64, 4.87, 11.88], [-3.29, 2.63, 13.99], [-1.64, 4.1, 13.99], [-1.64, 1.85, 17.21], [0.0, 4.87, 17.21], [-1.64, 2.63, 19.32], [-3.29, 4.1, 19.32], [0.0, 6.34, 22.54], [1.64, 4.87, 22.54], [-3.29, 2.63, 24.65], [-1.64, 4.1, 24.65], [-1.63, 1.77, 27.86], [0.01, 4.78, 27.87], [-1.64, 2.53, 29.97], [-3.28, 4.01, 29.96], [-0.88, 3.27, 54.93], [0.22, 4.76, 53.38], [-0.88, 3.27, 51.83], [-0.09, 1.59, 48.8], [1.01, 3.08, 47.25], [-0.09, 1.59, 45.7], [1.01, 3.09, 42.59], [-0.85, 3.23, 41.04], [1.0, 3.09, 39.48], [-0.82, 3.2, 36.41], [0.28, 4.69, 34.87], [-0.82, 3.2, 33.32], [-3.51, 5.07, 54.93], [-2.41, 6.55, 53.38], [-3.51, 5.07, 51.83], [-2.72, 3.38, 48.8], [-1.62, 4.87, 47.25], [-2.72, 3.38, 45.7], [-1.62, 4.88, 42.59], [-3.48, 5.02, 41.04], [-1.63, 4.88, 39.48], [-3.45, 5.0, 36.41], [-2.35, 6.48, 34.87], [-3.45, 5.0, 33.32], [-0.55, 6.41, 54.93], [-2.74, 3.41, 53.38], [-0.55, 6.41, 51.83], [0.24, 4.73, 48.8], [-1.95, 1.73, 47.25], [0.24, 4.73, 45.7], [-1.95, 1.74, 42.59], [-0.52, 6.37, 41.04], [-1.95, 1.74, 39.48], [-0.49, 6.34, 36.41], [-2.68, 3.34, 34.86], [-0.49, 6.34, 33.31], [-6.14, 6.86, 54.93], [-5.04, 8.35, 53.38], [-6.14, 6.86, 51.83], [-5.35, 5.18, 48.8], [-4.25, 6.66, 47.25], [-5.35, 5.18, 45.7], [-4.25, 6.67, 42.59], [-6.11, 6.81, 41.04], [-4.26, 6.67, 39.48], [-6.08, 6.79, 36.41], [-4.98, 8.27, 34.86], [-6.09, 6.79, 33.31], [-3.18, 8.2, 54.93], [-5.37, 5.21, 53.38], [-3.18, 8.21, 51.83], [-2.39, 6.52, 48.8], [-4.58, 3.53, 47.25], [-2.39, 6.52, 45.7], [-4.58, 3.53, 42.59], [-3.15, 8.16, 41.04], [-4.58, 3.53, 39.48], [-3.12, 8.13, 36.41], [-5.31, 5.14, 34.86], [-3.12, 8.13, 33.32], [-8.77, 8.65, 54.93], [-7.67, 10.14, 53.38], [-8.77, 8.65, 51.83], [-7.98, 6.97, 48.8], [-6.88, 8.46, 47.25], [-7.98, 6.97, 45.7], [-6.88, 8.47, 42.59], [-8.74, 8.61, 41.04], [-6.88, 8.47, 39.48], [-8.71, 8.58, 36.41], [-7.61, 10.07, 34.86], [-8.71, 8.58, 33.32], [-5.81, 10.0, 54.93], [-8.0, 7.0, 53.38], [-5.81, 10.0, 51.83], [-5.02, 8.32, 48.8], [-7.21, 5.32, 47.25], [-5.02, 8.32, 45.7], [-7.21, 5.33, 42.59], [-5.78, 9.95, 41.04], [-7.21, 5.33, 39.48], [-5.75, 9.93, 36.41], [-7.94, 6.93, 34.86], [-5.75, 9.93, 33.31], [-11.4, 10.45, 54.93], [-10.3, 11.93, 53.38], [-11.4, 10.45, 51.83], [-10.61, 8.76, 48.8], [-9.51, 10.25, 47.25], [-10.61, 8.76, 45.7], [-9.51, 10.26, 42.59], [-11.37, 10.4, 41.04], [-9.51, 10.26, 39.48], [-11.34, 10.38, 36.41], [-10.24, 11.86, 34.86], [-11.34, 10.37, 33.31], [-8.44, 11.79, 54.93], [-10.63, 8.79, 53.38], [-8.44, 11.79, 51.83], [-7.65, 10.11, 48.8], [-9.84, 7.11, 47.25], [-7.65, 10.11, 45.7], [-9.84, 7.12, 42.59], [-8.41, 11.75, 41.04], [-9.84, 7.12, 39.48], [-8.38, 11.72, 36.41], [-10.56, 8.72, 34.87], [-8.38, 11.73, 33.32], [2.08, 4.62, 54.93], [-0.11, 1.62, 53.38], [2.08, 4.62, 51.83], [-10.28, 11.9, 48.8], [-12.47, 8.91, 47.25], [-10.28, 11.9, 45.7], [-12.47, 8.91, 42.59], [2.11, 4.57, 41.04], [-12.47, 8.91, 39.48], [2.14, 4.55, 36.41], [-0.05, 1.55, 34.86], [2.13, 4.55, 33.31]], "largest_force_eV_per_A": 0.041}, "notes_on_the_results": {"warnings": ["r²SCAN all but closes P's gap, so its edges are less sure.", "In r²SCAN's narrower gaps the two crystals' bands overlap, so charge that passes between them may make the offsets too small."]}, "run_times": ["structure search with the learned potential PET-MAD and D3 (240 atoms): 404 s on 16 vCPUs (AMD EPYC).", "r²SCAN+rVV10 potentials and edges of a bulk crystal in our DFT code, 2 runs (3 to 4 atoms): 6 to 9 s each on 16 vCPUs (AMD EPYC).", "HSE06 band edges of a bulk crystal in our DFT code, 2 runs (3 to 4 atoms): 7 to 17 s each on 16 vCPUs (AMD EPYC).", "r²SCAN+rVV10 relaxation of a slab in our DFT code, 3 runs (120 to 240 atoms): 73 to 940 s each on 16 vCPUs (AMD EPYC, Intel Xeon).", "r²SCAN+rVV10 single point of a slab in our DFT code, 3 runs (120 to 240 atoms): 56 to 312 s each on 16 vCPUs (AMD EPYC, Intel Xeon)."]}